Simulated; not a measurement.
{"series": "A film of tetragonal (P4₂/nmc) HfO₂ (100), 8 cation planes thick, at the polar bulk's lattice, between two like electrodes", "what_changes": "both electrodes", "about": "These values are gathered from the members' own records, and the series may have further members that aren't given here. A pair of members is compared in the methods that have both. The methods disagree on it if two put it in opposite orders, each by more than any stated margin, and it's otherwise too close to tell if one is within that margin. Signs are counted likewise. A percentage is null where the mean size is within the margin. Agreement between methods doesn't show that they're right.", "quantities": [{"quantity": "the mean of the two faces' electron barriers, with HSE06's band edges, in eV", "methods_and_checks": ["Each is a shorted, periodic stack at 0 K, relaxed in r²SCAN+rVV10 in VASP from one domain, with interfaces that the learned potential PET-MAD proposed. The other methods are single points on that structure. The electrodes are strained onto the film, by amounts and in cells that can differ between members. An alloy is one ordered arrangement. A stack with an electrode of pure Fe, Co or Ni has collinear spin, and any other has no spin, even if it's magnetic. A barrier is the distance from the Fermi level to the film's band edge, extrapolated to its outermost cations along the straight line of the electrostatic potential at its middle's atoms, whose slope is the field. In a polar (001) fluorite that line is fitted with a tail from each face, which falls to 31% a plane, so its field is the one that the middle would have without the faces' distortions. The values with HSE06's edges are r²SCAN+rVV10's, moved by HSE06's shift of the edge in the film's bulk, so for one bulk their changes are r²SCAN+rVV10's own. These ideal interfaces miss our marks against measured ones, which are rough, oxidised and full of defects. Our 52 barriers with HSE06's edges are a mean of 0.6 eV (28%) off, counting three that we couldn't calculate as wholly wrong, and their changes between electrodes 0.47 eV (94%), with 71% of signs right. In GaN the Fermi level always came out too near the valence band, by up to 1.2 eV. In our own tests, HSE06 in the whole stack differed from its edges alone by a mean of 0.15 eV, and by up to 0.7 (25%). An electrode twice as thick moved two stacks' barriers by up to 0.07 eV (3%), and Quantum ESPRESSO matched VASP's PBEsol barriers to a mean of 0.01 eV (under 1%). Faces of nearly the same energy can have very different barriers, and the search can miss a lower one. Between HfO₂, Hf₀.₅Zr₀.₅O₂ and ZrO₂ on one electrode, beyond the usual shift between those films, 30% of the barriers differed by over 0.25 eV (14% of their mean), and the worst by 2.5 eV, which can reverse the change on switching. So such a difference may come from the face that was found, and not from the film or electrode."], "members": [{"member": "Ir(110)", "note": "Its cell has 79 Å², with an electrode strained by up to 4%. The film is reconstructed at a face, which can move a barrier by several tenths of an eV.", "HSE06's edges on r²SCAN+rVV10's line-up": 2.59}, {"member": "Mo(110)", "note": "Its cell has 79 Å², with an electrode strained by up to 2%. The film is reconstructed at a face, which can move a barrier by several tenths of an eV.", "HSE06's edges on r²SCAN+rVV10's line-up": 1.84}, {"member": "N-ended TiN(111)", "note": "Its cell has 79 Å², with an electrode strained by up to 1%. The film is reconstructed at a face, which can move a barrier by several tenths of an eV. It has doubts on a distorted electrode.", "HSE06's edges on r²SCAN+rVV10's line-up": 2.25}, {"member": "Ni(001)", "note": "Its cell has 52 Å², with an electrode strained by up to 4%.", "HSE06's edges on r²SCAN+rVV10's line-up": 1.85}, {"member": "Rh(110)", "note": "Its cell has 79 Å², with an electrode strained by up to 3%. The film is reconstructed at a face, which can move a barrier by several tenths of an eV.", "HSE06's edges on r²SCAN+rVV10's line-up": 2.62}, {"member": "Ta-ended TaN(111)", "note": "Its cell has 79 Å², with an electrode strained by up to 3%. The film is reconstructed at a face, which can move a barrier by several tenths of an eV. It has doubts on a distorted electrode.", "HSE06's edges on r²SCAN+rVV10's line-up": 1.26}, {"member": "Ti-ended TiN(111)", "note": "Its cell has 79 Å², with an electrode strained by up to 1%.", "HSE06's edges on r²SCAN+rVV10's line-up": 1.2}, {"member": "W(110)", "note": "Its cell has 79 Å², with an electrode strained by up to 2%.", "HSE06's edges on r²SCAN+rVV10's line-up": 1.8}]}, {"quantity": "the mean of the two faces' electron barriers, in eV", "methods_and_checks": ["Each is a shorted, periodic stack at 0 K, relaxed in r²SCAN+rVV10 in VASP from one domain, with interfaces that the learned potential PET-MAD proposed. The other methods are single points on that structure. The electrodes are strained onto the film, by amounts and in cells that can differ between members. An alloy is one ordered arrangement. A stack with an electrode of pure Fe, Co or Ni has collinear spin, and any other has no spin, even if it's magnetic. A barrier is the distance from the Fermi level to the film's band edge, extrapolated to its outermost cations along the straight line of the electrostatic potential at its middle's atoms, whose slope is the field. In a polar (001) fluorite that line is fitted with a tail from each face, which falls to 31% a plane, so its field is the one that the middle would have without the faces' distortions. These ideal interfaces miss our marks against measured ones, which are rough, oxidised and full of defects. Our 52 barriers with HSE06's edges are a mean of 0.6 eV (28%) off, counting three that we couldn't calculate as wholly wrong, and their changes between electrodes 0.47 eV (94%), with 71% of signs right. In GaN the Fermi level always came out too near the valence band, by up to 1.2 eV. In our own tests, HSE06 in the whole stack differed from its edges alone by a mean of 0.15 eV, and by up to 0.7 (25%). An electrode twice as thick moved two stacks' barriers by up to 0.07 eV (3%), and Quantum ESPRESSO matched VASP's PBEsol barriers to a mean of 0.01 eV (under 1%). Faces of nearly the same energy can have very different barriers, and the search can miss a lower one. Between HfO₂, Hf₀.₅Zr₀.₅O₂ and ZrO₂ on one electrode, beyond the usual shift between those films, 30% of the barriers differed by over 0.25 eV (14% of their mean), and the worst by 2.5 eV, which can reverse the change on switching. So such a difference may come from the face that was found, and not from the film or electrode."], "members": [{"member": "Ir(110)", "note": "Its cell has 79 Å², with an electrode strained by up to 4%. The film is reconstructed at a face, which can move a barrier by several tenths of an eV.", "r²SCAN+rVV10": 2.21, "PBEsol": 1.88, "LDA": 1.79, "RPBE": 2.05, "TASK": 2.71}, {"member": "Mo(110)", "note": "Its cell has 79 Å², with an electrode strained by up to 2%. The film is reconstructed at a face, which can move a barrier by several tenths of an eV.", "r²SCAN+rVV10": 1.46, "PBEsol": 1.18, "LDA": 1.11, "RPBE": 1.36, "TASK": 1.85}, {"member": "N-ended TiN(111)", "note": "Its cell has 79 Å², with an electrode strained by up to 1%. The film is reconstructed at a face, which can move a barrier by several tenths of an eV. It has doubts on a distorted electrode.", "r²SCAN+rVV10": 1.87, "PBEsol": 1.64, "LDA": 1.58, "RPBE": 1.8, "TASK": 2.29}, {"member": "Ni(001)", "note": "Its cell has 52 Å², with an electrode strained by up to 4%.", "r²SCAN+rVV10": 1.47, "PBEsol": 1.28, "LDA": 1.22, "RPBE": 1.42}, {"member": "Rh(110)", "note": "Its cell has 79 Å², with an electrode strained by up to 3%. The film is reconstructed at a face, which can move a barrier by several tenths of an eV.", "r²SCAN+rVV10": 2.24, "PBEsol": 1.93, "LDA": 1.85, "RPBE": 2.11, "TASK": 2.72}, {"member": "Ta-ended TaN(111)", "note": "Its cell has 79 Å², with an electrode strained by up to 3%. The film is reconstructed at a face, which can move a barrier by several tenths of an eV. It has doubts on a distorted electrode.", "r²SCAN+rVV10": 0.88, "PBEsol": 0.69, "LDA": 0.63, "RPBE": 0.82, "TASK": 1.21}, {"member": "Ti-ended TiN(111)", "note": "Its cell has 79 Å², with an electrode strained by up to 1%.", "r²SCAN+rVV10": 0.82, "PBEsol": 0.63, "LDA": 0.6, "RPBE": 0.78, "TASK": 1.1}, {"member": "W(110)", "note": "Its cell has 79 Å², with an electrode strained by up to 2%.", "r²SCAN+rVV10": 1.42, "PBEsol": 1.14, "LDA": 1.06, "RPBE": 1.31, "TASK": 1.81}], "agreement": {"margin": 0.05, "all methods": {"on_each_member's_sign": {"agree": 8, "disagree": 0}, "on_each_pair's_order": {"agree": 23, "disagree": 0, "too_close_to_tell": 5}}, "PBEsol against r²SCAN+rVV10": {"on_each_member's_sign": {"agree": 8, "disagree": 0}, "on_each_pair's_order": {"agree": 24, "disagree": 0, "too_close_to_tell": 4}, "mean_difference": -0.25, "mean_absolute_difference_as_percent_of_the_mean_size": 16.2, "mean_absolute_difference_in_changes_between_members_as_percent_of_their_mean_size": 10.6}, "LDA against r²SCAN+rVV10": {"on_each_member's_sign": {"agree": 8, "disagree": 0}, "on_each_pair's_order": {"agree": 23, "disagree": 0, "too_close_to_tell": 5}, "mean_difference": -0.316, "mean_absolute_difference_as_percent_of_the_mean_size": 20.5, "mean_absolute_difference_in_changes_between_members_as_percent_of_their_mean_size": 13.9}, "RPBE against r²SCAN+rVV10": {"on_each_member's_sign": {"agree": 8, "disagree": 0}, "on_each_pair's_order": {"agree": 23, "disagree": 0, "too_close_to_tell": 5}, "mean_difference": -0.09, "mean_absolute_difference_as_percent_of_the_mean_size": 5.8, "mean_absolute_difference_in_changes_between_members_as_percent_of_their_mean_size": 7.9}, "TASK against r²SCAN+rVV10": {"on_each_member's_sign": {"agree": 7, "disagree": 0}, "on_each_pair's_order": {"agree": 19, "disagree": 0, "too_close_to_tell": 2}, "mean_difference": 0.399, "mean_absolute_difference_as_percent_of_the_mean_size": 25.6, "mean_absolute_difference_in_changes_between_members_as_percent_of_their_mean_size": 13.4}}}, {"quantity": "the energy over the polar capacitor's, in meV per formula unit", "methods_and_checks": ["Each is a shorted, periodic stack at 0 K, relaxed in r²SCAN+rVV10 in VASP from one domain, with interfaces that the learned potential PET-MAD proposed. The other methods are single points on that structure. The electrodes are strained onto the film, by amounts and in cells that can differ between members. An alloy is one ordered arrangement. A stack with an electrode of pure Fe, Co or Ni has collinear spin, and any other has no spin, even if it's magnetic. These energies have no measured values to be checked against. Faces of nearly the same energy can have very different barriers, and the search can miss a lower one. Between HfO₂, Hf₀.₅Zr₀.₅O₂ and ZrO₂ on one electrode, beyond the usual shift between those films, 30% of the barriers differed by over 0.25 eV (14% of their mean), and the worst by 2.5 eV, which can reverse the change on switching. So such a difference may come from the face that was found, and not from the film or electrode."], "members": [{"member": "Ir(110)", "note": "Its cell has 79 Å², with an electrode strained by up to 4%. The film is reconstructed at a face, which can move a barrier by several tenths of an eV.", "r²SCAN+rVV10": 78.76, "PBEsol": 68.48, "LDA": 74.04, "RPBE": 44.33}, {"member": "Mo(110)", "note": "Its cell has 79 Å², with an electrode strained by up to 2%. The film is reconstructed at a face, which can move a barrier by several tenths of an eV.", "r²SCAN+rVV10": 75.86, "PBEsol": 67.66, "LDA": 58.2, "RPBE": 85.56}, {"member": "N-ended TiN(111)", "note": "Its cell has 79 Å², with an electrode strained by up to 1%. The film is reconstructed at a face, which can move a barrier by several tenths of an eV. It has doubts on a distorted electrode.", "r²SCAN+rVV10": 135.88, "PBEsol": 112.85, "LDA": 155.43, "RPBE": -6.72}, {"member": "Ni(001)", "note": "Its cell has 52 Å², with an electrode strained by up to 4%.", "r²SCAN+rVV10": 103.67, "PBEsol": 105.49, "LDA": 105.61, "RPBE": 94.96}, {"member": "Rh(110)", "note": "Its cell has 79 Å², with an electrode strained by up to 3%. The film is reconstructed at a face, which can move a barrier by several tenths of an eV.", "r²SCAN+rVV10": 83.73, "PBEsol": 74.19, "LDA": 82.74, "RPBE": 40.41}, {"member": "Ta-ended TaN(111)", "note": "Its cell has 79 Å², with an electrode strained by up to 3%. The film is reconstructed at a face, which can move a barrier by several tenths of an eV. It has doubts on a distorted electrode.", "r²SCAN+rVV10": 115.53, "PBEsol": 111.85, "LDA": 108.06, "RPBE": 111.99}, {"member": "Ti-ended TiN(111)", "note": "Its cell has 79 Å², with an electrode strained by up to 1%.", "r²SCAN+rVV10": 48.38, "PBEsol": 39.57, "LDA": 30.9, "RPBE": 54.64}, {"member": "W(110)", "note": "Its cell has 79 Å², with an electrode strained by up to 2%.", "r²SCAN+rVV10": 87.48, "PBEsol": 79.39, "LDA": 71.94, "RPBE": 96.22}], "agreement": {"margin": 3.0, "all methods": {"on_each_member's_sign": {"agree": 7, "disagree": 1}, "on_each_pair's_order": {"agree": 12, "disagree": 13, "too_close_to_tell": 3}}, "PBEsol against r²SCAN+rVV10": {"on_each_member's_sign": {"agree": 8, "disagree": 0}, "on_each_pair's_order": {"agree": 26, "disagree": 0, "too_close_to_tell": 2}, "mean_difference": -8.73, "mean_absolute_difference_as_percent_of_the_mean_size": 10.1, "mean_absolute_difference_in_changes_between_members_as_percent_of_their_mean_size": 23.8}, "LDA against r²SCAN+rVV10": {"on_each_member's_sign": {"agree": 8, "disagree": 0}, "on_each_pair's_order": {"agree": 24, "disagree": 1, "too_close_to_tell": 3}, "mean_difference": -5.3, "mean_absolute_difference_as_percent_of_the_mean_size": 11.7, "mean_absolute_difference_in_changes_between_members_as_percent_of_their_mean_size": 45.4}, "RPBE against r²SCAN+rVV10": {"on_each_member's_sign": {"agree": 7, "disagree": 1}, "on_each_pair's_order": {"agree": 15, "disagree": 11, "too_close_to_tell": 2}, "mean_difference": -26.0, "mean_absolute_difference_as_percent_of_the_mean_size": 35.3, "mean_absolute_difference_in_changes_between_members_as_percent_of_their_mean_size": 163.5}}}]}